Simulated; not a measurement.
{"formula": "La4FeOS6", "space_group": "P6_3mc", "property": "orbital make-up of the electronic states", "method": {"name": "r²SCAN, with Löwdin's projections of the states", "program": "our DFT code", "known_error": "In our tests on 61 crystals, our DFT code and VASP agreed within 0.05 eV on a centre and 1 point on a share nine times in ten, but another choice of orbitals often changes a share by 10 to 60% of itself, and typically moves a centre by 0.1 eV, or by 0.3 for an early metal's d and 0.7 for a metal's p."}, "notes": ["Our DFT code projects the states on free atoms' orbitals, made orthogonal by Löwdin's method, and our own script averages over energy, so counts and shares are approximate.", "A shell's centre is the mean energy of the middle 80% of its filled states, over all its element's atoms, and its marks are the means around their 10% and 90% points. Its count includes its share of the bonds, so a formally empty shell has one too.", "What a shell has below the lowest energy that is counted, as in the 2s bands of N, O and F, is left out, so its count can be short.", "Energies are from the valence-band top, and states are counted down to −12 eV. A shell may have gaps between its marks, so its centre is a mean and needn't be a level. Weight in a distant band can pull a mark far out, and the centre too.", "The shares of the highest filled and the lowest empty state are means over any states that are degenerate with them. Those within 0.3 eV can differ, since a flatter band nearby can outweigh that state.", "The rest of the states lies in shells that aren't named, such as most elements' outer s, or in no orbital, as between the atoms. Most metals' empty p shells aren't projected on, so their neighbours' counts and shares take in part of that weight.", "The d shell of La is wide enough to take in part of the neighbours' states, so its weight in the filled states can be too high.", "The f shell of La is empty in the free atom, so its count is mixed in from other states, and its weight in the filled states depends much on the projection.", "r²SCAN puts the empty f levels of La too low, so their share of the lowest empty states can be too high.", "The remaining notes are on the crystal's structure and ground state.", "r²SCAN can choose the wrong magnetic order, or give one to a crystal that really has none."], "caution": "The crystal's structure or ground state is in some doubt; see the notes after the results.", "values": {"filled_shells": {"La 5d": {"electrons_per_atom": 1.5, "centre_eV": -3.25, "lower_mark_eV": -7.8, "upper_mark_eV": -1.6}, "La 4f": {"electrons_per_atom": 0.2, "centre_eV": -2.31, "lower_mark_eV": -4.4, "upper_mark_eV": -1.0}, "Fe 3d": {"electrons_per_atom": 6.3, "centre_eV": -3.11, "lower_mark_eV": -4.7, "upper_mark_eV": -0.3}, "O 2p": {"electrons_per_atom": 4.7, "centre_eV": -3.93, "lower_mark_eV": -4.5, "upper_mark_eV": -2.4}, "S 3p": {"electrons_per_atom": 4.7, "centre_eV": -2.55, "lower_mark_eV": -4.3, "upper_mark_eV": -1.2}}, "shares_within_0.3_eV_of_the_valence_band_top_percent": {"Fe 3d": 82, "S 3p": 9, "La 5d": 5, "La 4f": 1, "the rest": 3}, "shares_within_0.3_eV_of_the_conduction_band_bottom_percent": {"Fe 3d": 78, "S 3p": 9, "La 5d": 7, "La 4f": 3, "the rest": 4}, "shares_of_the_highest_filled_state_percent": {"Fe 3d": 80, "S 3p": 11, "La 5d": 5, "La 4f": 2, "the rest": 2}, "shares_of_the_lowest_empty_state_percent": {"Fe 3d": 78, "S 3p": 9, "La 5d": 5, "La 4f": 3, "the rest": 6}, "other_spins_edge_below_the_valence_band_top_eV": 0.55, "other_spins_edge_above_the_conduction_band_bottom_eV": 1.54, "top_and_bottom_have_opposite_spins": false}, "structure": {"cell": {"a": 9.49, "c": 6.824}, "sites": [["La", "2b", "1/3", "2/3", 0], ["La", "6c", 0.1967, 0.8033, 0.466], ["Fe", "2a", 0, 0, 0.2824], ["O", "2b", "1/3", "2/3", 0.3449], ["S", "6c", 0.1198, 0.8802, 0.0683], ["S", "6c", 0.4698, 0.5302, 0.7458]], "relaxed_in": "r²SCAN", "starting_structure": "a guess, made by putting other elements into a known structure and scaling its cell"}, "ground_state": {"method": "r²SCAN", "program": "our DFT code", "energy_above_hull_meV_per_atom": 32, "magnetic_order": "ferromagnetic", "kind_of_order_is_decided_in_this_method": false}, "notes_on_the_results": {"notes": ["The remaining notes are on the crystal's structure and ground state.", "Another structure of this formula, one built by analogy with a form of Nd₄FeOS₆, in space group P3m1, lies 5 meV per atom below the crystal.", "The magnetic order is undecided, since an order that lay near or below parallel spins in rougher runs has no final run on this structure.", "A distortion to a lower symmetry strains the crystal by up to 1.0% and shifts atoms by up to 0.09 Å, which is averaged out in the structure that is given.", "Without a U, the gap in r²SCAN of a compound with moments on an open d shell can be several times too narrow."]}, "run_times": {"this_property": ["Our DFT code, r²SCAN single point with density of states (48 atoms, 4×4×4 k-mesh, 7×7×7 k-mesh for the density of states, spin-polarised): 37 min on 16 vCPUs (AMD EPYC)."]}}